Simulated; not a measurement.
{"formula": "Mo12PtSi3", "space_group": "Pmmm", "property": "plasma frequency and Fermi velocity", "method": {"name": "r²SCAN", "program": "The DFT code and BoltzTraP2 26.3.1", "known_error": "In our tests on 28 metals, its plasma frequencies missed the measured ones by 13% in the median and were mostly too high, most of all in the magnets Fe and FeSn, at 1.7 and 2.6 times the measured."}, "notes": ["BoltzTraP2 interpolated the bands from 7182 irreducible k-points. The sums over the Fermi surface are at 300 K, without spin–orbit coupling. The plasma frequency is Drude's, unscreened. All electrons are taken to have one mean free path λ, which isn't calculated. Correlations that make electrons heavier are left out."], "values": {"plasma_frequency_eV": 3.77, "rms_fermi_velocity_1e5_m_per_s": 4.3, "resistivity_times_mean_free_path_1e-16_ohm_m2": 15.8, "lowest_plasma_frequency_eV": 2.87, "highest_plasma_frequency_eV": 4.33, "resistivity_times_mean_free_path_along_best_axis_1e-16_ohm_m2": 12.3, "resistivity_times_mean_free_path_along_worst_axis_1e-16_ohm_m2": 25.2}, "structure": {"cell": {"a": 4.908, "b": 4.915, "c": 9.83}, "sites": [["Mo", "2m", 0, 0.2426, 0], ["Mo", "2n", 0, 0.2506, 0.5], ["Mo", "2s", 0.5, 0, 0.1288], ["Mo", "2s", 0.5, 0, 0.3764], ["Mo", "4x", 0.2462, 0.5, 0.2536], ["Pt", "1f", 0.5, 0.5, 0], ["Si", "1h", 0.5, 0.5, 0.5], ["Si", "2q", 0, 0, 0.2505]], "relaxed_in": "r²SCAN", "starting_structure": "a guess, made by putting other elements into another crystal's structure, and relaxing or resizing it with learned potentials"}, "ground_state": {"method": "r²SCAN", "program": "dft", "energy_above_hull_meV_per_atom": 11, "magnetic_order": "none"}, "notes_on_the_results": {"notes": ["The plasma frequency is 4.33 eV along a, 3.95 along b and 2.87 along c, with a root mean square of 3.77. On their own k-mesh, these sums have 0.44 states per eV and atom at the Fermi level.", "The resistivity times λ is 12.3 × 10⁻¹⁶ Ω m² along a, 14.4 along b and 25.2 along c, with a harmonic mean of 15.8."]}, "run_times": {"this_property": ["r²SCAN single point with band energies, 21 runs (16 atoms, 180 k-points): from 9 s (bands at 64 k-points) to 53 s (bands at 898 k-points) on 16 vCPUs (AMD EPYC), summing to 12 min.", "BoltzTraP2, band interpolation and Boltzmann transport, 5 runs (16 atoms): from 4 s (9 bands, 64 irreducible k-points) to 59 s (11 bands, 2,555 irreducible k-points) on 4 vCPUs (AMD EPYC), summing to 88 s.", "BoltzTraP2, band interpolation and Boltzmann transport (16 atoms, 11 bands, 7,182 irreducible k-points): 2.6 min on 32 vCPUs (Intel Xeon).", "Together these used 4.6 vCPU-hours."]}}